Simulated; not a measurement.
{"formula": "La2Pd5Sn2", "space_group": "P4/mmm", "property": "plasma frequency and Fermi velocity", "method": {"name": "r²SCAN", "program": "The DFT code and BoltzTraP2 26.3.1", "known_error": "In our tests on 28 metals, its plasma frequencies missed the measured ones by 13% in the median and were mostly too high, most of all in the magnets Fe and FeSn, at 1.7 and 2.6 times the measured."}, "notes": ["BoltzTraP2 interpolated the bands from 664 irreducible k-points. The sums over the Fermi surface are at 300 K, without spin–orbit coupling. The plasma frequency is Drude's, unscreened. All electrons are taken to have one mean free path λ, which isn't calculated. Correlations that make electrons heavier are left out."], "values": {"plasma_frequency_eV": 4.07, "rms_fermi_velocity_1e5_m_per_s": 5.4, "resistivity_times_mean_free_path_1e-16_ohm_m2": 17.6, "lowest_plasma_frequency_eV": 4.05, "highest_plasma_frequency_eV": 4.12, "resistivity_times_mean_free_path_along_best_axis_1e-16_ohm_m2": 16.6, "resistivity_times_mean_free_path_along_worst_axis_1e-16_ohm_m2": 18.1}, "structure": {"cell": {"a": 4.598, "c": 9.052}, "sites": [["La", "1a", 0, 0, 0], ["La", "1b", 0, 0, 0.5], ["Pd", "1c", 0.5, 0.5, 0], ["Pd", "4i", 0, 0.5, 0.2066], ["Sn", "2h", 0.5, 0.5, 0.344]], "relaxed_in": "r²SCAN", "starting_structure": "a guess, made by putting other elements into a known structure and scaling its cell"}, "ground_state": {"method": "r²SCAN", "program": "dft", "energy_above_hull_meV_per_atom": 79, "magnetic_order": "none"}, "notes_on_the_results": {"notes": ["The plasma frequency is 4.05 eV in the ab plane and 4.12 along c, with a root mean square of 4.07. On their own k-mesh, these sums have 0.46 states per eV and atom at the Fermi level.", "The resistivity times λ is 18.1 × 10⁻¹⁶ Ω m² in the ab plane and 16.6 along c, with a harmonic mean of 17.6."]}, "run_times": {"this_property": ["r²SCAN single point with band energies, 2 runs (9 atoms, 216 k-points): 12 s (bands at 50 k-points) and 17 s (bands at 108 k-points) on 4 vCPUs (AMD EPYC).", "r²SCAN single point with band energies, 5 runs (9 atoms, 216 k-points): from 12 s (bands at 256 k-points) to 36 s (bands at 320 k-points) on 16 vCPUs, summing to 1.9 min.", "BoltzTraP2, band interpolation and Boltzmann transport, 4 runs (9 atoms, 6 bands): from 6 s (50 irreducible k-points) to 8 s (664 irreducible k-points) on 4 vCPUs (Intel Xeon), summing to 27 s.", "Together these used 34 vCPU-minutes."]}}